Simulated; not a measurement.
{"formula": "Pd2AgSi4", "space_group": "R-3m", "property": "Bader charges", "method": {"name": "r²SCAN, with Bader's analysis of the density", "program": "our DFT code", "known_error": "In our tests on over 100 crystals, our DFT code's and VASP's mean charges of an element differed by 0.01 e in the median, and by about 0.3 e at most, in perchlorates, where our DFT code's match a calculation with all the electrons."}, "notes": ["Sites are numbered by element in the order of the structure's list, and are given only where an element's atoms differ by 0.05 e or more.", "A Bader charge is not an oxidation state: in a salt it's usually smaller, and in an alloy it also counts how the atoms share the space.", "Our own script averages the atoms' charges, and gives any maximum of the density on a bond between two like atoms of a non-metal or metalloid to those atoms.", "Electrons between the atoms, as in an electride, count as an atom's unless the density has a maximum there."], "values": {"mean_charges_e": {"Pd": -1.13, "Ag": -0.02, "Si": 0.57}, "charges_of_unlike_sites_e": {"Si1": 0.73, "Si2": 0.41}, "mean_basin_volumes_Å3": {"Pd": 18.5, "Ag": 19.6, "Si": 15.0}}, "structure": {"cell": {"a": 3.949, "c": 25.867}, "sites": [["Pd", "6c", 0, 0, 0.1034], ["Ag", "3a", 0, 0, 0], ["Si", "6c", 0, 0, 0.1977], ["Si", "6c", 0, 0, 0.3966]], "relaxed_in": "r²SCAN", "starting_structure": "a guess, made by putting other elements into a known structure and scaling its cell"}, "ground_state": {"method": "r²SCAN", "program": "our DFT code", "energy_above_hull_meV_per_atom": 223, "magnetic_order": "none"}, "run_times": {"this_property": ["Our DFT code, r²SCAN single point with Bader charges (7 atoms, 800 k-points): 17 s on 4 vCPUs (AMD EPYC)."]}}